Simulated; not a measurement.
{"material": "Fm-3m Fe₃Al(111) on P6₃/mmc SrIn₂P₂(0001)", "family": "metals on semiconductors and insulators", "design": {"substrate": "SrIn2P2", "film": "Fe3Al", "fit": 1}, "method": "One abrupt interface between two stoichiometric slabs in vacuum, at 0 K, with the film strained to the substrate. Indices are on the axes of each space group's standard setting. Each crystal was relaxed beforehand in r²SCAN+rVV10 in VASP. The learned potential PET-MAD ranked its faces and endings, and with D3 chose the arrangement, and but for magnetic metals and some other magnets set the film's thinning and inner displacements and each slab's far face, which DFT holds as they are. r²SCAN+rVV10 in our DFT code (PAW, 480 eV, dipole correction) relaxed up to 6 Å on each side of the interface, and the same atoms of each slab alone, for up to three pairs of endings. The values are those of the pair with the highest work of separation less the cost of its two cuts, which is the potential's less what the bare slabs gain in DFT. Band edges are those of the unstrained bulk crystals in HSE06, plus any spin–orbit shift from r²SCAN in VASP, lined up by the atoms' potentials in each slab's middle, and followed to the interface along any field there.", "check_against_measurements": {"summary": "The barriers were compared with published measurements on 249 pairs, whatever face was measured and with a pair's two barriers related by its measured gap, and were 0.45 eV off for electrons and 0.53 for holes (root mean square), with the largest misses on wide gaps. Their differences between two substrates under one metal beat predicting none, though for electrons only narrowly without the gaps of over 5 eV, but those between two metals on one substrate didn't: they were 0.44 eV off against 0.38, though 70% of those measured at 0.2 eV or more had the right sign. The works were compared with those of 62 pairs, mostly from liquid drops on ceramics or glass and then raised by 28% (the median by which the solid metals' calculated surface energies exceed their liquids' measured surface tensions), and were 0.76 J/m² too high on average, most of all on nitrides, SiC and diamond, and their differences were worse than predicting none (1.04 against 0.54 J/m²). The dipole is unchecked. Where two metals' barriers were calculated to differ by 0.65 eV or more, the measured difference was typically a third of that, so a ranking of metals is the calculation's, and may not hold in real contacts. The 25 electron barriers that were calculated at 0.6 eV or less, with 1.5 eV or more for holes, were 0.5 eV too low on average. About a fifth of the library was added after this comparison: most of its magnets, ordered alloys and semimetals, every crystal of over 24 atoms, and those with Pr, Nd or a noble gas. Eleven electron barriers with those metals, seven of them Cr's, were then 0.77 eV off, or 0.43 without Cr on BN, which was 2.2 eV too low. Three more were stopped unfinished.", "properties": {"electron barrier": {"bar": "missed, with an error in a change of substrate of 0.63 eV, against a bar of 0.40 and 1.31 for predicting no change", "least_change_taken_as_resolved": "0.65 eV"}, "hole barrier": {"bar": "missed, with an error in a change of substrate of 0.80 eV, against a bar of 0.40 and 1.71 for predicting no change", "least_change_taken_as_resolved": "0.8 eV"}}, "failed": {"a barrier's change between two metals on one substrate": "an error of 0.44 eV, against a bar of 0.40 and 0.38 for predicting no change", "work of separation": "an error in a change of 1.04 J/m², against a bar of 0.45 and 0.54 for predicting no change"}}, "known_limit": "Against measurements of liquid metals on crystals with a gap, this method's works of separation did worse than predicting no change. They are those of ideal, clean faces, and can be many times the measured ones, above all on diamond, SiC and nitrides.", "warnings": ["r²SCAN often makes a magnetic metal's moments too large, as it may Fe₃Al's.", "Nothing tests how far the two crystals would react in time, or whether this interface could be grown. Other faces, endings or oxygen contents can give very different values."], "caution": "Some of these results are doubtful; see the notes after them.", "substrate": {"formula": "SrIn2P2", "space_group": "P6_3/mmc", "lattice_lengths_A": [4.108, 4.108, 17.88], "face": "(0001)", "cells_in_the_ending": 1, "outer_planes_before_relaxing": "In, P at 1.1 Å", "on_the_relaxed_bare_face": "each element's outermost atom lies at a depth of 0.0 Å for In, 1.1 Å for P and 3.1 Å for Sr", "hse06_gap_eV": 1.0, "r2scan_rvv10_gap_without_spin_orbit_coupling_eV": 0.78, "spin_orbit_coupling_included": true, "bare_ionisation_energy_eV": 4.52, "bare_electron_affinity_eV": 3.52}, "film": {"formula": "Fe3Al", "space_group": "Fm-3m", "lattice_lengths_A": [5.755, 5.755, 5.755], "face": "(111)", "cells_in_the_ending": 1, "outer_planes_before_relaxing": "Fe, Fe at 0.8 Å, Fe at 1.7 Å, Al at 2.5 Å", "on_the_relaxed_bare_face": "each element's outermost atom lies at a depth of 0.0 Å for Fe and 2.5 Å for Al", "note": "The lattice lengths are the unstrained crystal's, and the bare levels the strained film's.", "bare_work_function_eV": 3.8}, "fit": "1 cell of Fe₃Al(111) on 1 of SrIn₂P₂(0001), with [1-10] along [11-20], in 14.6 Å² and 31 atoms; the film is strained by +0.9% and +0.9% in the plane and −1.0% along its normal", "values": {"electron_barrier_eV": 0.61, "hole_barrier_eV": 0.39, "work_of_separation_J_per_m2": 3.55, "shortest_distance_across_A": 2.45, "interface_dipole_eV": -0.32}, "standard_errors": {}, "definitions": {"electron_barrier_eV": "The substrate's conduction edge less the Fermi level.", "hole_barrier_eV": "The Fermi level less the substrate's valence edge.", "work_of_separation_J_per_m2": "The energy to part the interface into two relaxed slabs, with the film still strained.", "shortest_distance_across_A": "The shortest distance between an atom of the substrate and one of the film.", "interface_dipole_eV": "How far joining raises the film's levels against the substrate's, from where a common vacuum level puts them."}, "search": ["the learned potential PET-MAD, with D3's dispersion, relaxed 48 placings of 3 pairs of endings, and has a work of separation of 4.11 J/m² for this one", "SrIn₂P₂ ends, before relaxing and in one cell of its face, in In, P at 1.1 Å", "Fe₃Al ends, before relaxing and in one cell of its face, in Fe, Fe at 0.8 Å, Fe at 1.7 Å, Al at 2.5 Å", "the potential has no spin, and was given Cr in place of Fe", "in the search, magnetic Fe₃Al kept its bulk's structure throughout"], "other_endings": ["in the same DFT with Fe₃Al ending in Fe, Fe at 0.8 Å, Al at 1.7 Å, Fe at 2.5 Å, which ranks 0.33 J/m² behind: electron barrier 0.64 eV, hole barrier 0.37 eV, dipole −0.21 eV and work of separation 3.53 J/m², with a bare work function of 3.94 eV for Fe₃Al and Fe–P nearest across (its joined cell's furthest atom, of In, moved 0.06 Å; less sure, for states deep in a bare slab's gap)", "in the same DFT with Fe₃Al ending in Al, Fe at 0.8 Å, Fe at 1.7 Å, Fe at 2.5 Å, which ranks 0.91 J/m² behind: electron barrier 0.81 eV, hole barrier 0.19 eV, dipole +0.13 eV and work of separation 2.90 J/m², with a bare work function of 4.46 eV for Fe₃Al and Fe–In nearest across (its joined cell's furthest atom, of In, moved 0.09 Å; less sure, for states deep in a bare slab's gap)"], "bonding": "shortest distance across 2.45 Å (Fe–P, the film's atom first); contacts within 1.17 times their covalent radii and 0.7 Å of both atoms' shortest: Fe–P 6.8 per nm² at 2.45 Å, Fe–In 47.9 per nm² at 2.68–3.14 Å", "magnetism": ["bulk Fe₃Al is ferromagnetic, with 2.6 µB on Fe and 7.3 µB for each formula unit, which came lowest from 10 collinear starts in VASP's r²SCAN before it was relaxed, by 131 meV for each magnetic atom; longer and non-collinear orders weren't tried, and the real crystal's may differ", "in our DFT code's spheres, which differ from VASP's, its magnetic atoms nearest the interface have 2.6 to 2.8 µB on Fe, against 2.7 to 3.2 µB on Fe at the bare face; inside the slab they have 2.6 µB on Fe", "with spins started as in the bulk, the joined cell has 31.0 µB, and its parts 30.5"], "moments_of_the_structures_atoms_bohr_magnetons": [0.17, 0.18, 0.04, 0.01, 0.0, 0.0, 0.0, 0.0, 0.0, 0.0, 0.0, 0.0, 0.01, 0.02, -0.03, -0.15, 2.67, 2.74, 2.66, -0.11, 2.57, 2.66, 2.61, -0.1, 2.66, 2.63, 2.56, -0.1, 2.71, 2.76, 2.62], "structure": {"cell_A": [[4.108, 0.0, 0.0], [-2.054, 3.557, 0.0], [0.0, 0.0, 51.2]], "symbols": "In P Sr P In In P Sr P In In P Sr P In Al Fe Fe Fe Al Fe Fe Fe Al Fe Fe Fe Al Fe Fe Fe", "substrate_atoms": 15, "positions_from_the_learned_potential_A": [[2.05, 1.19, 6.76], [0.0, 2.37, 7.97], [0.0, 0.0, 9.89], [2.05, 1.19, 11.88], [0.0, 2.37, 13.01], [0.0, 2.37, 15.79], [2.05, 1.19, 16.93], [0.0, 0.0, 18.87], [0.0, 2.37, 20.82], [2.05, 1.19, 21.95], [2.05, 1.19, 24.73], [0.0, 2.37, 25.87], [-0.0, 0.0, 27.79], [2.06, 1.19, 29.74], [0.01, 2.37, 30.92], [2.06, 1.19, 44.44], [0.01, 2.37, 43.62], [-2.05, 3.56, 42.8], [2.06, 1.19, 41.98], [0.01, 2.37, 41.16], [-2.05, 3.56, 40.33], [2.06, 1.19, 39.51], [0.01, 2.37, 38.69], [-2.05, 3.56, 37.87], [2.06, 1.19, 37.05], [0.01, 2.37, 36.22], [-2.05, 3.56, 35.4], [2.06, 1.19, 34.58], [0.01, 2.37, 33.76], [-2.05, 3.56, 32.94], [2.06, 1.19, 32.12]], "relaxed_positions_A": [[2.05, 1.19, 6.76], [0.0, 2.37, 7.97], [0.0, 0.0, 9.89], [2.05, 1.19, 11.88], [0.0, 2.37, 13.01], [0.0, 2.37, 15.79], [2.05, 1.19, 16.93], [0.0, 0.0, 18.87], [0.0, 2.37, 20.82], [2.05, 1.19, 21.95], [2.05, 1.19, 24.73], [0.0, 2.37, 25.87], [0.0, 0.0, 27.79], [2.06, 1.19, 29.73], [0.0, 2.37, 30.94], [2.07, 1.18, 44.46], [0.01, 2.37, 43.64], [-2.04, 3.55, 42.82], [2.07, 1.18, 42.0], [0.01, 2.37, 41.17], [-2.04, 3.55, 40.35], [2.07, 1.18, 39.53], [0.01, 2.37, 38.71], [-2.04, 3.55, 37.89], [2.07, 1.18, 37.07], [0.01, 2.37, 36.22], [-2.05, 3.56, 35.42], [2.06, 1.19, 34.62], [0.01, 2.37, 33.62], [-2.05, 3.56, 33.0], [2.06, 1.19, 32.18]], "largest_force_eV_per_A": 0.05}, "notes_on_the_results": {"warnings": ["The slab of SrIn₂P₂ carries a field, by which its levels are put 0.12 eV lower at the interface than in its middle. The values are less sure for that.", "Alone, the slab of SrIn₂P₂ has states deep in its gap, as a face that isn't fully reconstructed does. Its bare levels, the dipole and the work may therefore be far from a real surface's, and so may the line-up where the crystals hardly bond."]}, "run_times": ["structure search with the learned potential PET-MAD and D3 (31 atoms): 61 s on 16 vCPUs (Intel Xeon).", "r²SCAN+rVV10 potentials and edges of a bulk crystal in our DFT code (10 atoms): 7 s on 16 vCPUs (Intel Xeon).", "HSE06 band edges of a bulk crystal in our DFT code (10 atoms): 7 s on 16 vCPUs (AMD EPYC).", "r²SCAN+rVV10 relaxation of a slab in our DFT code, 7 runs (15 to 31 atoms): 62 to 958 s each on 16 vCPUs (Intel Xeon).", "r²SCAN+rVV10 single point of a slab in our DFT code, 7 runs (15 to 31 atoms): 37 to 564 s each on 16 vCPUs (Intel Xeon)."]}